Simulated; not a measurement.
{"property": "nucleation of a metal on a surface: a small cluster, flat against heaped", "metal": "Sn", "atoms": 5, "substrate": "W(110)", "series": ["Sn clusters on W(110), by the number of atoms", "Clusters of 5 atoms on W(110), by the metal", "Clusters of 5 Sn atoms, by the substrate"], "slab": "The slab was cut from the bulk crystal, and its lowest 48 atoms are held. Its cell has 96 atoms.", "method": "Plane-wave PAW DFT, with a dipole correction, a 3×3 k-mesh and 0.15 eV of Gaussian smearing, from which the energies are extrapolated to none. r²SCAN+rVV10 (cutoff 450 eV) chose the structures. RPBE (420 eV) and PBEsol (420 eV) relaxed those again wherever they give a value, with no wider search. Each of these has its own lattice constant. In the DFT code each final energy had a search for lower electronic states with collinear spins, which doesn't try every magnetic order. There is no spin–orbit, zero-point or thermal term, and no vibrations were calculated. The free atom is in each method's lowest state, which needn't be the real atom's.", "search": "The learned potentials PET-MAD-S v1.6.0 and PET-OMat-S v1.0.0 (with D3) relaxed 200 random, grown and altered starts, and any that split or came within 4.3 Å of its periodic image was dropped. r²SCAN+rVV10 at 450 eV on a 2×2 k-mesh shifted off Γ began to relax 14 of their low structures, and went on with 6, of which 4 had the full settings. A potential also chose some of the relaxations' steps, but every structure here ends on DFT's own forces (at most 0.06 eV/Å, or 0.08 in the other relaxed methods).", "definitions": "A cluster is heaped if an atom sits on top of others, or stands over 1.2 Å above one and clearly further from the slab, so an upright one counts. Any other is called flat, and can be tilted, puckered or even three-dimensional. Either may be a saddle. One under which a bond of the slab has parted counts apart, as reacted. Reactions, alloying and defects weren't searched for. But for their difference, the energies are of the lower of flat and heaped, and a positive binding is a gain.", "known_errors": "This method missed our own marks against measurements. In r²SCAN+rVV10, dimers' binding on metals had a median error of 47% (0.09 eV; always guessing the measured median gives 34%), too strong in 6 of 14, with the right sign in 10 of 11 changes over 0.1 eV. Lone atoms' binding, nearly all on metals, had a median error of 26% (0.53 eV; always guessing the measured median gives 15%), too strong in 21 of 26, with the right sign in 48 of 62 changes over 0.1 eV. Whether the flat cluster of six is the lower gave the observed wetting in 50 of 59 pairs, and wrongly said 'wets' in 9 and 'does not wet' in 0, while guessing that metals alone are wetted gets 50. No nitride, silica or passivated face was among these. A search of twice the effort from another seed, on 25 random pairs of this sort, ended over 0.1 eV lower for 8 of 129 structures and as much higher for 1 (by at most 1.2 eV, or 11% of that one's binding against free atoms). It found 6 forms that the first hadn't, and missed 3. With a denser mesh (and a metal one layer thicker) or a wider sheet, the binding per atom of 12 clusters of four against free atoms moved by at most 0.09 eV (2%). Heaped less flat moved by at most 0.11 eV (10% of its mean size), but for one case whose new search missed the lowest heap, by 2.0 eV.", "doubts": ["Some of these results are doubtful; see the notes after them."], "energies_eV": {"heaped less flat, for the whole cluster (positive if flat is lower)": {"r²SCAN+rVV10": 1.41, "RPBE": 1.2, "PBEsol": 1.34}, "binding per atom, against lone adatoms": {"r²SCAN+rVV10": 0.13, "RPBE": 0.1, "PBEsol": 0.16}, "binding of the last atom, against a lone adatom": {"r²SCAN+rVV10": 0.01, "RPBE": 0.0, "PBEsol": 0.1}, "binding per atom, against free atoms": {"r²SCAN+rVV10": 4.82, "RPBE": 3.99, "PBEsol": 4.88}, "binding against two clusters, of 3 and 2 atoms": {"r²SCAN+rVV10": -0.02, "RPBE": -0.04, "PBEsol": 0.05}}, "agreement_on_the_sign": {"heaped less flat, for the whole cluster (positive if flat is lower)": "all 3 methods agree", "binding per atom, against lone adatoms": "all 3 methods agree"}, "structures_in_r²SCAN+rVV10": {"surface_cell_ang": [[10.95, -7.74], [7.3, 10.33]], "flat": {"shape": "planar", "raised_atoms": 0, "distances_between_neighbours_ang": [3.0, 3.02, 3.06, 3.1, 3.1], "each_atom's_nearest_in_the_slab_ang": ["W 2.76, W 3.00", "W 2.75, W 2.88, W 3.03", "W 2.83, W 2.94, W 3.19", "W 2.75, W 3.07", "W 2.85, W 2.86, W 3.09"], "heights_over_the_clean_slab's_highest_atom_but_H_ang": [2.39, 2.29, 2.42, 2.41, 2.36], "largest_move_of_a_slab_atom_but_H_ang": 0.1, "bader_charge_e": -0.01, "atoms'_Hirshfeld_moments_muB": [0.0, 0.0, 0.0, 0.0, 0.0], "moment_of_the_cell_muB": 0.0, "work_function_eV": 4.82, "binding_within_the_cluster_lifted_off_and_frozen_eV": 9.48, "binding_of_that_frozen_cluster_to_the_slab_eV": 14.61, "distance_to_its_periodic_image_ang": 6.6, "atoms_from_its_middle_ang": ["Sn 0.18 1.83 0.02", "Sn 3.92 -1.02 -0.09", "Sn 0.93 -1.18 0.04", "Sn -2.16 -1.28 0.04", "Sn -2.87 1.65 -0.01"], "nearest_slab_atoms_ang": ["W -2.78 -2.39 -2.40", "W 4.61 0.33 -2.38", "W 0.98 2.91 -2.39", "W -0.04 -2.37 -2.33", "W -1.76 2.89 -2.34", "W -3.67 0.20 -2.34", "W 2.70 -2.37 -2.32", "W 1.87 0.32 -2.30", "W -0.90 0.26 -2.31", "W 5.48 -2.34 -2.33", "W -4.55 2.84 -2.32"]}, "heaped": {"shape": "three-dimensional", "raised_atoms": 1, "distances_between_neighbours_ang": [2.92, 2.92, 3.06, 3.15, 3.15, 3.22, 3.22, 3.44], "each_atom's_nearest_in_the_slab_ang": ["W 2.84, W 2.84, W 3.06", "W 2.67, W 3.04", "W 4.38", "W 2.67, W 3.04", "W 2.82, W 2.82, W 3.02"], "heights_over_the_clean_slab's_highest_atom_but_H_ang": [2.36, 2.35, 4.44, 2.36, 2.32], "largest_move_of_a_slab_atom_but_H_ang": 0.09, "bader_charge_e": -0.08, "atoms'_Hirshfeld_moments_muB": [0.0, 0.0, 0.0, 0.0, 0.0], "moment_of_the_cell_muB": 0.0, "work_function_eV": 4.49, "binding_within_the_cluster_lifted_off_and_frozen_eV": 11.08, "binding_of_that_frozen_cluster_to_the_slab_eV": 11.6, "distance_to_its_periodic_image_ang": 8.5, "atoms_from_its_middle_ang": ["Sn -2.04 1.44 -0.41", "Sn 1.10 1.69 -0.41", "Sn 0.19 -0.13 1.68", "Sn -1.23 -1.60 -0.41", "Sn 1.98 -1.40 -0.45"], "nearest_slab_atoms_ang": ["W 1.84 2.67 -2.78", "W -1.90 -2.62 -2.78", "W 0.83 -2.61 -2.72", "W 2.74 0.09 -2.72", "W -2.80 -0.04 -2.71", "W -0.90 2.65 -2.71", "W 3.62 -2.56 -2.70", "W -0.03 0.02 -2.69", "W -3.69 2.61 -2.72"]}}, "lone_adatom": {"binding_against_the_free_atom_eV": {"r²SCAN+rVV10": 4.69, "RPBE": 3.89, "PBEsol": 4.73}, "in_r²SCAN+rVV10": {"each_atom's_nearest_in_the_slab_ang": ["W 2.75, W 2.75, W 3.10, W 3.10"], "heights_over_the_clean_slab's_highest_atom_but_H_ang": [2.2], "largest_move_of_a_slab_atom_but_H_ang": 0.08, "bader_charge_e": -0.05, "atoms'_Hirshfeld_moments_muB": [0.0], "moment_of_the_cell_muB": 0.0, "work_function_eV": 4.93}}, "free_atom's_unpaired_electrons": {"r²SCAN+rVV10": 2.0, "RPBE": 2.0, "PBEsol": 2.0}, "clean_slab_in_r²SCAN+rVV10": {"work_function_eV": 4.98}, "other_runs": "Those of the lone adatom, the clean slab and the other references are in this pair's record of two atoms, and each smaller cluster's in its own.", "notes_on_the_results": {"doubts": ["The program questioned the state or energy of the free atom in PBEsol (fractionally_occupied_shell)."]}, "run_times": ["search for a cluster's structures on the learned potential PET-MAD-S v1.6.0 (101 atoms): 425 s on 8 vCPUs (AMD EPYC).", "search for a cluster's structures on the learned potential PET-OMat-S v1.0.0 (101 atoms): 427 s on 8 vCPUs (AMD EPYC).", "r²SCAN+rVV10 points of a first look at a cluster (first steps chosen on PET-MAD-S v1.6.0, corrected to them), in the DFT code, 7 runs (101 atoms): 171 to 262 s each on 8 vCPUs (AMD EPYC, Intel Xeon).", "r²SCAN+rVV10 points of a first look at a cluster (first steps chosen on PET-OMat-S v1.0.0, corrected to them), in the DFT code, 7 runs (101 atoms): 196 to 557 s each on 8 vCPUs (AMD EPYC, AMD EPYC 9755, Intel Xeon).", "r²SCAN+rVV10 points that relax a cluster (first steps chosen on PET-OMat-S v1.0.0, corrected to them), in the DFT code (101 atoms): 285 s on 8 vCPUs (Intel Xeon).", "r²SCAN+rVV10 points that relax a cluster, with the search for lower states (first steps chosen on PET-OMat-S v1.0.0, corrected to them), in the DFT code, 2 runs (101 atoms): 480 to 743 s each on 32 vCPUs (AMD EPYC, Intel Xeon).", "r²SCAN+rVV10 points that relax a cluster, with the search for lower states (first steps chosen on PET-MAD-S v1.6.0, corrected to them), in the DFT code, 2 runs (101 atoms): 827 to 1,425 s each on 32 vCPUs (Intel Xeon).", "RPBE points that relax a cluster, with the search for lower states (first steps chosen on PET-OMat-S v1.0.0, corrected to them), in the DFT code (101 atoms): 393 s on 32 vCPUs (AMD EPYC 9755).", "PBEsol points that relax a cluster, with the search for lower states (first steps chosen on PET-OMat-S v1.0.0, corrected to them), in the DFT code (101 atoms): 462 s on 32 vCPUs (Intel Xeon).", "r²SCAN+rVV10 single points of a cluster lifted off its slab, with the search for lower states, in the DFT code, 2 runs (5 atoms): 153 to 189 s each on 8 vCPUs (AMD EPYC 9755, Intel Xeon).", "RPBE points that relax a cluster, with the search for lower states (first steps chosen on PET-MAD-S v1.6.0, corrected to them), in the DFT code (101 atoms): 469 s on 32 vCPUs (AMD EPYC 9755).", "PBEsol points that relax a cluster, with the search for lower states (first steps chosen on PET-MAD-S v1.6.0, corrected to them), in the DFT code (101 atoms): 452 s on 32 vCPUs (Intel Xeon)."]}